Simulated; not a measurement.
{"material": "F-43m LiAlGe(110) on P4/nmm ThOSe(001)", "family": "junctions of semiconductors and insulators", "design": {"substrate": "ThOSe", "film": "LiAlGe", "fit": 1}, "method": "One abrupt interface between two stoichiometric slabs in vacuum, at 0 K, with the film strained to the substrate. Each crystal was relaxed beforehand in r²SCAN+rVV10 in VASP. The learned potential PET-MAD ranked its faces and endings, and with D3 chose the arrangement, and but for a ferromagnet set the film's thinning and inner displacements and each slab's far face, which DFT holds as they are. r²SCAN+rVV10 in our DFT code (PAW, 480 eV, dipole correction) relaxed up to 6 Å on each side of the interface, and the same atoms of each slab alone, for up to three pairs of endings. The values are those of the pair with the highest work of separation less what its two cuts cost in the potential. Band edges are those of the unstrained bulk crystals in HSE06, plus any spin–orbit shift from r²SCAN in VASP, lined up by the atoms' potentials in each slab's middle, and followed to the interface along any field there.", "check_against_measurements": {"summary": "The valence offsets were compared with published measurements on 103 pairs, whatever face was measured, and the conduction offsets on 40, many of them derived from measured gaps. They were 0.91 and 0.93 eV off (root mean square). Half of the valence offsets were within 0.38 eV, but 19 missed by over 1 eV, and the worst by 3.9 eV. Sorted afterwards, those with a face that is said to be made neutral by a partly filled plane, or with a warning of a field, did no better than predicting no change, and those with a gap of over 6 eV were about 1.2 eV off. The work and the dipole are unchecked. About a fifth of the library was added after this comparison: most of its magnets, ordered alloys and semimetals, every crystal of over 24 atoms, and those with Pr, Nd or a noble gas.", "properties": {"valence offset": {"bar": "missed, with a mean error in a change of 0.92 eV, against a bar of 0.35 and 1.76 for predicting no change", "least_change_taken_as_resolved": "0.95 eV"}, "conduction offset": {"bar": "missed, with a mean error in a change of 0.70 eV, against a bar of 0.35 and 1.42 for predicting no change", "least_change_taken_as_resolved": "0.95 eV"}}}, "known_limit": "Our DFT code often warns that a k-mesh, which is shifted off Γ, lacks the crystal's symmetry. For 107 bulk crystals with that warning, the HSE06 gaps were within 0.1 eV of VASP's. Its effect on the slabs is untested.", "warnings": ["Nothing tests whether the two crystals would react, or whether this interface could be grown. Other faces, endings or oxygen contents can give very different values."], "caution": "Some of these results are doubtful; see the notes after them.", "substrate": {"formula": "ThOSe", "space_group": "P4/nmm", "lattice_lengths_A": [4.03, 4.03, 7.042], "face": "(001)", "cells_in_the_ending": 1, "outer_planes_before_relaxing": "Se, Th at 1.2 Å, O₂ at 2.5 Å", "hse06_gap_eV": 1.31, "spin_orbit_coupling_included": true, "bare_ionisation_energy_eV": 6.3, "bare_electron_affinity_eV": 4.99}, "film": {"formula": "LiAlGe", "space_group": "F-43m", "lattice_lengths_A": [5.951, 5.951, 5.951], "face": "(110)", "cells_in_the_ending": 1, "outer_planes_before_relaxing": "LiAlGe, LiAlGe at 2.1 Å", "hse06_gap_eV": 0.32, "spin_orbit_coupling_included": true, "bare_ionisation_energy_eV": 3.84, "bare_electron_affinity_eV": 3.52}, "fit": "2 cells of LiAlGe(110) on 3 of ThOSe(001), with [1-10] along [100], in 48.7 Å² and 138 atoms; the film is strained by +1.6% and −4.2% in the plane and +0.4% along its normal", "values": {"valence_offset_eV": 1.49, "conduction_offset_eV": 0.51, "work_of_separation_J_per_m2": 0.68, "shortest_distance_across_A": 2.41, "interface_dipole_eV": -0.97, "alignment": "a broken gap (type III), with the lower conduction edge in ThOSe and the higher valence edge in LiAlGe"}, "standard_errors": {"valence_offset_eV": 0.2, "conduction_offset_eV": 0.2}, "definitions": {"valence_offset_eV": "The film's valence edge less the substrate's.", "conduction_offset_eV": "The film's conduction edge less the substrate's.", "work_of_separation_J_per_m2": "The energy to part the interface into two relaxed slabs, with the film still strained.", "shortest_distance_across_A": "The shortest distance between an atom of the substrate and one of the film.", "interface_dipole_eV": "How far joining raises the film's levels against the substrate's, from where a common vacuum level puts them.", "standard_errors": "Rough allowances for tied endings, a field in a slab or charge in r²SCAN's bands. They aren't statistical, and leave out the method's own error."}, "search": ["the learned potential PET-MAD, with D3's dispersion, relaxed 32 placings, and has a work of separation of 0.85 J/m² for this one", "ThOSe ends, before relaxing and in one cell of its face, in Se, Th at 1.2 Å, O₂ at 2.5 Å", "LiAlGe ends, before relaxing and in one cell of its face, in LiAlGe, LiAlGe at 2.1 Å"], "other_endings": [], "bonding": "shortest distance across 2.41 Å (Li–Se, the film's atom first); contacts within 1.17 times their covalent radii and 0.7 Å of both atoms' shortest: Li–Se 4.1 per nm² at 2.41–2.52 Å, Al–Se 4.1 per nm² at 2.54–2.68 Å, Ge–Th 4.1 per nm² at 3.45–3.53 Å", "structure": {"cell_A": [[4.03, 0.0, 0.0], [0.0, 12.09, 0.0], [0.0, 0.0, 64.0]], "symbols": "Se Th O O Th Se Se Th O O Th Se Se Th O O Th Se Se Th O O Th Se Se Th O O Th Se Se Th O O Th Se Se Th O O Th Se Se Th O O Th Se Se Th O O Th Se Se Th O O Th Se Se Th O O Th Se Se Th O O Th Se Li Al Ge Li Al Ge Li Al Ge Li Al Ge Li Al Ge Li Al Ge Li Al Ge Li Al Ge Li Al Ge Li Al Ge Li Al Ge Li Al Ge Li Al Ge Li Al Ge Li Al Ge Li Al Ge Li Al Ge Li Al Ge Li Al Ge Li Al Ge Li Al Ge Li Al Ge", "substrate_atoms": 72, "positions_from_the_learned_potential_A": [[2.01, 0.0, 7.05], [4.03, 2.01, 8.33], [0.0, 12.09, 9.63], [2.02, 2.02, 9.63], [2.02, 0.0, 10.95], [0.0, 2.02, 12.16], [2.02, 0.0, 14.1], [0.0, 2.02, 15.32], [0.0, 0.0, 16.65], [2.02, 2.02, 16.65], [2.02, 0.0, 17.97], [0.0, 2.02, 19.2], [2.02, 0.0, 21.14], [0.0, 2.02, 22.36], [0.0, 0.0, 23.69], [2.02, 2.02, 23.69], [2.02, 0.0, 25.02], [0.0, 2.02, 26.24], [2.02, 0.0, 28.18], [4.03, 1.97, 29.31], [0.0, 12.04, 30.78], [2.02, 1.96, 30.62], [2.02, 0.07, 32.08], [0.0, 2.17, 33.04], [2.01, 4.03, 7.05], [4.03, 6.04, 8.33], [0.0, 4.03, 9.63], [2.02, 6.05, 9.63], [2.02, 4.03, 10.95], [0.0, 6.05, 12.16], [2.02, 4.03, 14.1], [0.0, 6.05, 15.32], [0.0, 4.03, 16.65], [2.02, 6.05, 16.65], [2.02, 4.03, 17.97], [0.0, 6.05, 19.2], [2.02, 4.03, 21.14], [0.0, 6.05, 22.36], [0.0, 4.03, 23.69], [2.02, 6.05, 23.69], [2.02, 4.03, 25.02], [0.0, 6.05, 26.24], [2.02, 4.03, 28.18], [4.03, 6.09, 29.32], [0.0, 4.06, 30.54], [2.02, 6.11, 30.69], [2.02, 4.01, 31.76], [0.0, 5.78, 33.19], [2.01, 8.06, 7.05], [4.03, 10.07, 8.33], [0.0, 8.06, 9.63], [2.02, 10.08, 9.63], [2.02, 8.06, 10.95], [0.0, 10.08, 12.16], [2.02, 8.06, 14.1], [0.0, 10.08, 15.32], [0.0, 8.06, 16.65], [2.02, 10.08, 16.65], [2.02, 8.06, 17.97], [0.0, 10.08, 19.2], [2.02, 8.06, 21.14], [0.0, 10.08, 22.36], [0.0, 8.06, 23.69], [2.02, 10.08, 23.69], [2.02, 8.06, 25.02], [0.0, 10.08, 26.24], [2.02, 8.06, 28.18], [4.03, 10.08, 29.46], [0.0, 8.09, 30.86], [2.02, 10.06, 30.85], [2.01, 8.02, 32.12], [0.0, 10.15, 33.5], [4.03, 8.63, 56.95], [4.03, 5.8, 56.2], [2.01, 7.01, 56.75], [2.01, 5.45, 54.47], [2.01, 2.34, 54.59], [4.03, 3.88, 54.55], [4.03, 8.51, 52.42], [4.03, 5.43, 52.42], [2.01, 6.96, 52.39], [2.01, 5.47, 50.31], [2.01, 8.44, 50.31], [4.03, 3.93, 50.31], [4.03, 2.45, 48.19], [4.03, 5.42, 48.19], [2.01, 6.95, 48.19], [2.01, 5.47, 46.08], [2.01, 8.44, 46.08], [4.03, 3.93, 46.08], [4.03, 8.49, 43.97], [4.03, 5.42, 43.97], [2.01, 6.95, 43.97], [2.01, 5.47, 41.85], [2.01, 2.4, 41.85], [4.03, 3.93, 41.85], [4.03, 8.45, 39.79], [4.03, 5.4, 39.71], [2.01, 6.92, 39.77], [2.01, 5.53, 37.57], [2.01, 8.48, 37.72], [4.03, 3.94, 37.52], [0.0, 8.69, 35.52], [4.03, 5.83, 35.69], [2.01, 7.23, 35.58], [4.03, 2.58, 56.95], [4.03, 11.84, 56.2], [2.01, 0.96, 56.75], [2.01, 11.49, 54.47], [2.01, 8.38, 54.59], [4.03, 9.93, 54.55], [4.03, 2.46, 52.42], [4.03, 11.48, 52.42], [2.01, 0.92, 52.39], [2.01, 11.52, 50.31], [2.01, 2.4, 50.31], [4.03, 9.97, 50.31], [4.03, 8.49, 48.19], [4.03, 11.47, 48.19], [2.01, 0.9, 48.19], [2.01, 11.52, 46.08], [2.01, 2.4, 46.08], [4.03, 9.97, 46.08], [4.03, 2.45, 43.97], [4.03, 11.47, 43.97], [2.01, 0.9, 43.97], [2.01, 11.52, 41.85], [2.01, 8.44, 41.85], [4.03, 9.97, 41.85], [4.03, 2.5, 39.68], [4.03, 11.52, 39.77], [2.01, 0.95, 39.75], [2.01, 11.48, 37.7], [2.01, 2.36, 37.51], [4.03, 9.96, 37.78], [4.03, 2.37, 35.42], [4.03, 11.5, 35.77], [2.01, 0.75, 35.51]], "relaxed_positions_A": [[2.01, 0.0, 7.05], [4.03, 2.01, 8.33], [0.0, 12.09, 9.63], [2.02, 2.02, 9.63], [2.02, 0.0, 10.95], [0.0, 2.02, 12.16], [2.02, 0.0, 14.1], [0.0, 2.02, 15.32], [0.0, 0.0, 16.65], [2.02, 2.02, 16.65], [2.02, 0.0, 17.97], [0.0, 2.02, 19.2], [2.02, 0.0, 21.14], [0.0, 2.02, 22.36], [0.0, 0.0, 23.69], [2.02, 2.02, 23.69], [2.02, 0.0, 25.02], [0.0, 2.02, 26.24], [2.02, 0.0, 28.18], [4.03, 1.97, 29.33], [0.0, 12.05, 30.79], [2.02, 1.96, 30.63], [2.01, 0.06, 32.13], [-0.0, 2.17, 33.08], [2.01, 4.03, 7.05], [4.03, 6.04, 8.33], [0.0, 4.03, 9.63], [2.02, 6.05, 9.63], [2.02, 4.03, 10.95], [0.0, 6.05, 12.16], [2.02, 4.03, 14.1], [0.0, 6.05, 15.32], [0.0, 4.03, 16.65], [2.02, 6.05, 16.65], [2.02, 4.03, 17.97], [0.0, 6.05, 19.2], [2.02, 4.03, 21.14], [0.0, 6.05, 22.36], [0.0, 4.03, 23.69], [2.02, 6.05, 23.69], [2.02, 4.03, 25.02], [0.0, 6.05, 26.24], [2.02, 4.03, 28.18], [4.03, 6.09, 29.34], [0.0, 4.06, 30.55], [2.02, 6.11, 30.69], [2.01, 4.01, 31.8], [-0.0, 5.8, 33.2], [2.01, 8.06, 7.05], [4.03, 10.07, 8.33], [0.0, 8.06, 9.63], [2.02, 10.08, 9.63], [2.02, 8.06, 10.95], [0.0, 10.08, 12.16], [2.02, 8.06, 14.1], [0.0, 10.08, 15.32], [0.0, 8.06, 16.65], [2.02, 10.08, 16.65], [2.02, 8.06, 17.97], [0.0, 10.08, 19.2], [2.02, 8.06, 21.14], [0.0, 10.08, 22.36], [0.0, 8.06, 23.69], [2.02, 10.08, 23.69], [2.02, 8.06, 25.02], [0.0, 10.08, 26.24], [2.02, 8.06, 28.18], [4.03, 10.08, 29.48], [0.0, 8.08, 30.86], [2.02, 10.06, 30.85], [2.01, 8.02, 32.15], [-0.0, 10.13, 33.51], [4.03, 8.65, 57.0], [4.03, 5.82, 56.25], [2.01, 7.03, 56.8], [2.01, 5.46, 54.52], [2.01, 2.35, 54.64], [4.03, 3.9, 54.6], [4.03, 8.53, 52.47], [4.03, 5.45, 52.47], [2.02, 6.98, 52.44], [2.01, 5.49, 50.35], [2.01, 8.46, 50.35], [4.03, 3.95, 50.35], [4.03, 2.47, 48.24], [4.03, 5.44, 48.24], [2.01, 6.97, 48.24], [2.01, 5.49, 46.13], [2.01, 8.46, 46.13], [4.03, 3.95, 46.13], [4.03, 8.51, 44.01], [4.03, 5.44, 44.01], [2.01, 6.97, 44.01], [2.01, 5.49, 41.9], [2.01, 2.42, 41.9], [4.03, 3.95, 41.9], [4.03, 8.47, 39.84], [4.03, 5.42, 39.76], [2.01, 6.93, 39.81], [2.01, 5.53, 37.63], [2.01, 8.48, 37.75], [4.03, 3.93, 37.53], [-0.0, 8.68, 35.56], [4.03, 5.83, 35.74], [2.01, 7.21, 35.59], [4.03, 2.6, 57.0], [4.03, 11.86, 56.25], [2.01, 0.98, 56.8], [2.01, 11.51, 54.52], [2.01, 8.4, 54.64], [4.03, 9.95, 54.6], [4.03, 2.48, 52.47], [4.03, 11.49, 52.47], [2.02, 0.94, 52.44], [2.01, 11.53, 50.35], [2.01, 2.42, 50.35], [4.03, 9.99, 50.35], [4.03, 8.51, 48.24], [4.03, 11.48, 48.24], [2.01, 0.92, 48.24], [2.01, 11.53, 46.13], [2.01, 2.42, 46.13], [4.03, 9.99, 46.13], [4.03, 2.47, 44.01], [4.03, 11.48, 44.01], [2.01, 0.92, 44.01], [2.01, 11.53, 41.9], [2.01, 8.46, 41.9], [4.03, 9.99, 41.9], [4.03, 2.52, 39.73], [4.03, 11.54, 39.81], [2.01, 0.97, 39.78], [2.01, 11.49, 37.76], [2.01, 2.37, 37.54], [4.03, 9.96, 37.81], [4.03, 2.34, 35.48], [4.03, 11.49, 35.81], [2.01, 0.73, 35.51]], "largest_force_eV_per_A": 0.025}, "notes_on_the_results": {"warnings": ["In r²SCAN's narrower gaps the two crystals' bands overlap, so charge that passes between them may make the offsets too small."]}, "run_times": ["structure search with the learned potential PET-MAD and D3 (138 atoms): 142 s on 16 vCPUs (AMD EPYC).", "r²SCAN+rVV10 potentials and edges of a bulk crystal in our DFT code, 2 runs (3 to 6 atoms): 5 to 6 s each on 16 vCPUs (AMD EPYC).", "HSE06 band edges of a bulk crystal in our DFT code, 2 runs (3 to 6 atoms): 5 to 9 s each on 16 vCPUs (AMD EPYC).", "r²SCAN+rVV10 relaxation of a slab in our DFT code, 3 runs (66 to 138 atoms): 39 to 393 s each on 16 vCPUs (AMD EPYC, Intel Xeon).", "r²SCAN+rVV10 single point of a slab in our DFT code, 3 runs (66 to 138 atoms): 23 to 171 s each on 16 vCPUs (AMD EPYC, Intel Xeon)."]}